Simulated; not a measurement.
{"material": "P6₃/mmc Ti₂AlN(0001) on R-3c TeO₃(01-12)", "family": "metals on semiconductors and insulators", "design": {"substrate": "TeO3", "film": "Ti2AlN", "fit": 1}, "method": "One abrupt interface between two stoichiometric slabs in vacuum, at 0 K, with the film strained to the substrate. Indices are on the axes of each space group's standard setting. Each crystal was relaxed beforehand in r²SCAN+rVV10 in VASP. The learned potential PET-MAD ranked its faces and endings, and with D3 chose the arrangement, and but for magnetic metals and some other magnets set the film's thinning and inner displacements and each slab's far face, which DFT holds as they are. r²SCAN+rVV10 in our DFT code (PAW, 480 eV, dipole correction) relaxed up to 6 Å on each side of the interface, and the same atoms of each slab alone, for up to three pairs of endings. The values are those of the pair with the highest work of separation less the cost of its two cuts, which is the potential's less what the bare slabs gain in DFT. Band edges are those of the unstrained bulk crystals in HSE06, plus any spin–orbit shift from r²SCAN in VASP, lined up by the atoms' potentials in each slab's middle, and followed to the interface along any field there.", "check_against_measurements": {"summary": "The barriers were compared with published measurements on 249 pairs, whatever face was measured and with a pair's two barriers related by its measured gap, and were 0.45 eV off for electrons and 0.53 for holes (root mean square), with the largest misses on wide gaps. Their differences between two substrates under one metal beat predicting none, though for electrons only narrowly without the gaps of over 5 eV, but those between two metals on one substrate didn't: they were 0.44 eV off against 0.38, though 70% of those measured at 0.2 eV or more had the right sign. The works were compared with those of 62 pairs, mostly from liquid drops on ceramics or glass and then raised by 28% (the median by which the solid metals' calculated surface energies exceed their liquids' measured surface tensions), and were 0.76 J/m² too high on average, most of all on nitrides, SiC and diamond, and their differences were worse than predicting none (1.04 against 0.54 J/m²). The dipole is unchecked. Where two metals' barriers were calculated to differ by 0.65 eV or more, the measured difference was typically a third of that, so a ranking of metals is the calculation's, and may not hold in real contacts. The 25 electron barriers that were calculated at 0.6 eV or less, with 1.5 eV or more for holes, were 0.5 eV too low on average. About a fifth of the library was added after this comparison: most of its magnets, ordered alloys and semimetals, every crystal of over 24 atoms, and those with Pr, Nd or a noble gas. Eleven electron barriers with those metals, seven of them Cr's, were then 0.77 eV off, or 0.43 without Cr on BN, which was 2.2 eV too low. Three more were stopped unfinished.", "properties": {"electron barrier": {"bar": "missed, with an error in a change of substrate of 0.63 eV, against a bar of 0.40 and 1.31 for predicting no change", "least_change_taken_as_resolved": "0.65 eV"}, "hole barrier": {"bar": "missed, with an error in a change of substrate of 0.80 eV, against a bar of 0.40 and 1.71 for predicting no change", "least_change_taken_as_resolved": "0.8 eV"}}, "failed": {"a barrier's change between two metals on one substrate": "an error of 0.44 eV, against a bar of 0.40 and 0.38 for predicting no change", "work of separation": "an error in a change of 1.04 J/m², against a bar of 0.45 and 0.54 for predicting no change"}}, "known_limit": "Against measurements of liquid metals on crystals with a gap, this method's works of separation did worse than predicting no change. They are those of ideal, clean faces, and can be many times the measured ones, above all on diamond, SiC and nitrides. Our DFT code often warns that a k-mesh, which is shifted off Γ, lacks the crystal's symmetry. For 107 bulk crystals with that warning, the HSE06 gaps were within 0.1 eV of VASP's. Its effect on the slabs is untested.", "warnings": ["Nothing tests how far the two crystals would react in time, or whether this interface could be grown. Other faces, endings or oxygen contents can give very different values."], "caution": "Some of these results are doubtful; see the notes after them.", "substrate": {"formula": "TeO3", "space_group": "R-3c", "lattice_lengths_A": [4.883, 4.883, 13.041], "face": "(01-12)", "cells_in_the_ending": 1, "outer_planes_before_relaxing": "O, O₂ at 1.3 Å, Te₂ at 1.8 Å, O₂ at 2.3 Å (the cut goes through a plane of O₂, and leaves it partly filled, with O)", "on_the_relaxed_bare_face": "each element's outermost atom lies at a depth of 0.0 Å for O and 1.7 Å for Te", "hse06_gap_eV": 3.15, "r2scan_rvv10_gap_without_spin_orbit_coupling_eV": 2.13, "spin_orbit_coupling_included": true, "bare_ionisation_energy_eV": 11.16, "bare_electron_affinity_eV": 8.01}, "film": {"formula": "Ti2AlN", "space_group": "P6_3/mmc", "lattice_lengths_A": [2.975, 2.975, 13.605], "face": "(0001)", "cells_in_the_ending": 1, "outer_planes_before_relaxing": "Ti, N at 1.2 Å, Ti at 2.3 Å", "on_the_relaxed_bare_face": "each element's outermost atom lies at a depth of 0.0 Å for Ti, 1.1 Å for N and 4.5 Å for Al", "note": "The lattice lengths are the unstrained crystal's, and the bare levels the strained film's.", "bare_work_function_eV": 4.87}, "fit": "10 cells of Ti₂AlN(0001) on 3 of TeO₃(01-12), with [1-100] along [01-1-1], in 75.9 Å² and 224 atoms; the film is strained by +0.5% and −1.5% in the plane and +0.4% along its normal", "values": {"electron_barrier_eV": -0.26, "hole_barrier_eV": 3.4, "work_of_separation_J_per_m2": 10.18, "shortest_distance_across_A": 1.96, "interface_dipole_eV": -2.89}, "standard_errors": {"electron_barrier_eV": 0.26, "hole_barrier_eV": 0.26, "interface_dipole_eV": 0.26}, "definitions": {"electron_barrier_eV": "The substrate's conduction edge less the Fermi level.", "hole_barrier_eV": "The Fermi level less the substrate's valence edge.", "work_of_separation_J_per_m2": "The energy to part the interface into two relaxed slabs, with the film still strained.", "shortest_distance_across_A": "The shortest distance between an atom of the substrate and one of the film.", "interface_dipole_eV": "How far joining raises the film's levels against the substrate's, from where a common vacuum level puts them.", "standard_errors": "Rough allowances for tied endings, a field in a slab, charge in r²SCAN's bands or a semimetal's gap on the k-mesh. They aren't statistical, and leave out the method's own error."}, "search": ["the learned potential PET-MAD, with D3's dispersion, relaxed 32 placings of 2 pairs of endings, and has a work of separation of 10.96 J/m² for this one", "TeO₃ ends, before relaxing and in one cell of its face, in O, O₂ at 1.3 Å, Te₂ at 1.8 Å, O₂ at 2.3 Å (the cut goes through a plane of O₂, and leaves it partly filled, with O)", "Ti₂AlN ends, before relaxing and in one cell of its face, in Ti, N at 1.2 Å, Ti at 2.3 Å"], "other_endings": [], "bonding": "shortest distance across 1.96 Å (Ti–O, the film's atom first); contacts within 1.17 times their covalent radii and 0.7 Å of both atoms' shortest: Ti–O 35.6 per nm² at 1.96–2.03 Å", "structure": {"cell_A": [[0.0, 5.181, 0.0], [-14.649, 0.0, 0.0], [0.0, 0.0, 48.0]], "symbols": "O O O Te Te O O O O O O Te Te O O O O O O Te Te O O O O O O Te Te O O O O O O Te Te O O O O O O Te Te O O O O O O Te Te O O O O O O Te Te O O O O O O Te Te O O O O O O Te Te O O O O O O Te Te O O O O O O Te Te O O O O O O Te Te O O O O O O Te Te O O O O O O Te Te O O O O O O Te Te O O O O O O Te Te O O O O O O Te Te O O O Al Ti N Ti Al Ti N Ti Al Ti N Ti Al Ti N Ti Al Ti N Ti Al Ti N Ti Al Ti N Ti Al Ti N Ti Al Ti N Ti Al Ti N Ti Al Ti N Ti Al Ti N Ti Al Ti N Ti Al Ti N Ti Al Ti N Ti Al Ti N Ti Al Ti N Ti Al Ti N Ti Al Ti N Ti Al Ti N Ti", "substrate_atoms": 144, "positions_from_the_learned_potential_A": [[-7.96, 4.13, 6.73], [-5.63, 5.04, 8.01], [-6.3, 2.42, 7.91], [-7.31, 4.05, 8.41], [-9.78, 1.45, 8.76], [-8.86, 3.06, 9.14], [-8.12, 0.57, 9.04], [-5.68, 1.29, 10.44], [-6.63, 3.9, 10.28], [-8.2, 2.1, 11.62], [-8.91, 4.71, 11.6], [-9.76, 1.15, 12.19], [-7.32, 3.75, 12.11], [-6.45, 0.19, 12.67], [-5.76, 2.78, 12.67], [-8.01, 3.6, 13.94], [-9.08, 1.01, 13.94], [-5.76, 4.43, 15.22], [-6.45, 1.84, 15.22], [-7.32, 3.46, 15.71], [-9.77, 0.87, 15.71], [-8.89, 2.49, 16.21], [-8.2, 5.08, 16.21], [-5.57, 0.72, 17.49], [-6.64, 3.31, 17.49], [-8.2, 1.55, 18.76], [-8.89, 4.14, 18.76], [-9.77, 0.58, 19.26], [-7.32, 3.17, 19.26], [-6.45, 4.79, 19.76], [-5.76, 2.2, 19.76], [-8.01, 3.02, 21.04], [-9.08, 0.43, 21.04], [-5.76, 3.85, 22.31], [-6.45, 1.26, 22.31], [-7.34, 2.89, 22.79], [-9.75, 0.3, 22.79], [-8.89, 1.9, 23.42], [-8.2, 4.49, 23.42], [-5.5, 0.14, 24.66], [-6.7, 2.73, 24.69], [-8.0, 0.7, 26.29], [-9.09, 3.3, 26.3], [-9.8, 5.12, 26.45], [-7.29, 2.52, 26.45], [-6.35, 4.61, 28.89], [-4.88, 2.02, 28.87], [-7.82, 2.05, 28.84], [-3.07, 4.13, 6.73], [-0.75, 5.04, 8.01], [-1.41, 2.42, 7.91], [-2.43, 4.05, 8.41], [-4.9, 1.45, 8.76], [-3.97, 3.06, 9.14], [-3.23, 0.57, 9.04], [-0.8, 1.29, 10.44], [-1.75, 3.9, 10.28], [-3.31, 2.1, 11.62], [-4.03, 4.71, 11.6], [-4.88, 1.15, 12.19], [-2.44, 3.75, 12.11], [-1.56, 0.19, 12.67], [-0.88, 2.78, 12.67], [-3.13, 3.6, 13.94], [-4.2, 1.01, 13.94], [-0.88, 4.43, 15.22], [-1.56, 1.84, 15.22], [-2.44, 3.46, 15.71], [-4.88, 0.87, 15.71], [-4.01, 2.49, 16.21], [-3.32, 5.08, 16.21], [-0.69, 0.72, 17.49], [-1.76, 3.31, 17.49], [-3.32, 1.55, 18.76], [-4.01, 4.14, 18.76], [-4.88, 0.58, 19.26], [-2.44, 3.17, 19.26], [-1.56, 4.79, 19.76], [-0.88, 2.2, 19.76], [-3.13, 3.02, 21.04], [-4.2, 0.43, 21.04], [-0.88, 3.85, 22.31], [-1.56, 1.26, 22.31], [-2.45, 2.88, 22.81], [-4.86, 0.3, 22.8], [-4.01, 1.92, 23.4], [-3.32, 4.49, 23.41], [-0.77, 0.16, 24.54], [-1.7, 2.73, 24.61], [-2.99, 0.77, 26.19], [-4.02, 3.32, 26.26], [-4.64, 5.15, 26.37], [-2.02, 2.94, 26.48], [-0.49, 4.65, 28.89], [-13.67, 2.03, 28.87], [-3.42, 4.65, 28.86], [-12.84, 4.13, 6.73], [-10.51, 5.04, 8.01], [-11.18, 2.42, 7.91], [-12.2, 4.05, 8.41], [-0.01, 1.45, 8.76], [-13.74, 3.06, 9.14], [-13.0, 0.57, 9.04], [-10.56, 1.29, 10.44], [-11.51, 3.9, 10.28], [-13.08, 2.1, 11.62], [-13.79, 4.71, 11.6], [-14.64, 1.15, 12.19], [-12.21, 3.75, 12.11], [-11.33, 0.19, 12.67], [-10.64, 2.78, 12.67], [-12.89, 3.6, 13.94], [-13.96, 1.01, 13.94], [-10.64, 4.43, 15.22], [-11.33, 1.84, 15.22], [-12.21, 3.46, 15.71], [0.0, 0.87, 15.71], [-13.77, 2.49, 16.21], [-13.09, 5.08, 16.21], [-10.45, 0.72, 17.49], [-11.52, 3.31, 17.49], [-13.09, 1.55, 18.76], [-13.77, 4.14, 18.76], [0.0, 0.58, 19.26], [-12.21, 3.17, 19.26], [-11.33, 4.79, 19.76], [-10.64, 2.2, 19.76], [-12.89, 3.02, 21.04], [-13.96, 0.43, 21.04], [-10.64, 3.85, 22.31], [-11.33, 1.26, 22.31], [-12.24, 2.89, 22.8], [-14.65, 0.29, 22.78], [-13.78, 1.9, 23.4], [-13.09, 4.51, 23.41], [-10.39, 0.16, 24.68], [-11.62, 2.75, 24.68], [-13.06, 0.73, 26.22], [-14.14, 3.38, 26.21], [-0.46, 0.22, 26.39], [-12.47, 2.54, 26.38], [-9.26, 4.64, 28.84], [-10.73, 2.02, 28.89], [-12.19, 4.62, 28.89], [-9.27, 4.63, 41.27], [-10.74, 3.75, 39.03], [-9.27, 2.89, 37.86], [-9.27, 4.61, 36.69], [-10.74, 3.74, 34.48], [-9.27, 4.61, 32.27], [-9.27, 2.89, 31.12], [-10.74, 3.74, 29.9], [-12.2, 4.63, 41.27], [-13.67, 3.75, 39.03], [-12.2, 2.89, 37.86], [-12.2, 4.61, 36.69], [-13.67, 3.74, 34.48], [-12.21, 4.61, 32.27], [-12.2, 2.89, 31.12], [-13.66, 3.74, 29.89], [-10.74, 2.04, 41.27], [-12.2, 1.16, 39.03], [-10.74, 0.3, 37.86], [-10.74, 2.02, 36.69], [-12.2, 1.15, 34.48], [-10.74, 2.02, 32.27], [-10.74, 0.3, 31.12], [-12.19, 1.15, 29.9], [-0.48, 4.63, 41.27], [-1.95, 3.75, 39.03], [-0.48, 2.89, 37.86], [-0.48, 4.61, 36.69], [-1.95, 3.74, 34.48], [-0.49, 4.61, 32.28], [-0.49, 2.89, 31.11], [-1.96, 3.83, 29.93], [-13.67, 2.04, 41.27], [-0.48, 1.16, 39.03], [-13.67, 0.3, 37.86], [-13.67, 2.02, 36.69], [-0.48, 1.15, 34.48], [-13.67, 2.03, 32.27], [-13.68, 0.31, 31.12], [-0.43, 1.15, 29.93], [-3.41, 4.63, 41.27], [-4.88, 3.75, 39.03], [-3.41, 2.89, 37.86], [-3.41, 4.61, 36.69], [-4.88, 3.74, 34.48], [-3.42, 4.61, 32.27], [-3.41, 2.89, 31.11], [-4.88, 3.73, 29.89], [-1.95, 2.04, 41.27], [-3.41, 1.16, 39.03], [-1.95, 0.3, 37.86], [-1.95, 2.02, 36.69], [-3.41, 1.15, 34.48], [-1.95, 2.02, 32.25], [-1.95, 0.28, 31.11], [-3.47, 1.14, 29.9], [-6.34, 4.63, 41.27], [-7.81, 3.75, 39.03], [-6.34, 2.89, 37.86], [-6.34, 4.61, 36.69], [-7.81, 3.74, 34.48], [-6.34, 4.61, 32.27], [-6.34, 2.89, 31.12], [-7.81, 3.77, 29.92], [-4.88, 2.04, 41.27], [-6.34, 1.16, 39.03], [-4.88, 0.3, 37.86], [-4.88, 2.02, 36.69], [-6.34, 1.15, 34.48], [-4.88, 2.03, 32.27], [-4.87, 0.31, 31.11], [-6.35, 1.15, 29.9], [-7.81, 2.04, 41.27], [-9.27, 1.16, 39.03], [-7.81, 0.3, 37.86], [-7.81, 2.02, 36.69], [-9.27, 1.15, 34.48], [-7.81, 2.02, 32.27], [-7.81, 0.3, 31.12], [-9.28, 1.17, 29.92]], "relaxed_positions_A": [[-7.96, 4.13, 6.73], [-5.63, 5.04, 8.01], [-6.3, 2.42, 7.91], [-7.31, 4.05, 8.41], [-9.78, 1.45, 8.76], [-8.86, 3.06, 9.14], [-8.12, 0.57, 9.04], [-5.68, 1.29, 10.44], [-6.63, 3.9, 10.28], [-8.2, 2.1, 11.62], [-8.91, 4.71, 11.6], [-9.76, 1.15, 12.19], [-7.32, 3.75, 12.11], [-6.45, 0.19, 12.67], [-5.76, 2.78, 12.67], [-8.01, 3.6, 13.94], [-9.08, 1.01, 13.94], [-5.76, 4.43, 15.22], [-6.45, 1.84, 15.22], [-7.32, 3.46, 15.71], [-9.77, 0.87, 15.71], [-8.89, 2.49, 16.21], [-8.2, 5.08, 16.21], [-5.57, 0.72, 17.49], [-6.64, 3.31, 17.49], [-8.2, 1.55, 18.76], [-8.89, 4.14, 18.76], [-9.77, 0.58, 19.26], [-7.32, 3.17, 19.26], [-6.45, 4.79, 19.76], [-5.76, 2.2, 19.76], [-8.01, 3.02, 21.04], [-9.08, 0.43, 21.04], [-5.76, 3.85, 22.31], [-6.45, 1.26, 22.31], [-7.33, 2.88, 22.81], [-9.77, 0.29, 22.81], [-8.89, 1.89, 23.36], [-8.22, 4.49, 23.37], [-5.47, 0.12, 24.66], [-6.76, 2.75, 24.67], [-8.22, 0.81, 26.28], [-9.14, 3.46, 26.27], [-10.12, 5.22, 26.46], [-7.49, 2.54, 26.44], [-6.59, 4.83, 28.87], [-5.12, 2.24, 28.87], [-8.05, 2.27, 28.83], [-3.07, 4.13, 6.73], [-0.75, 5.04, 8.01], [-1.41, 2.42, 7.91], [-2.43, 4.05, 8.41], [-4.9, 1.45, 8.76], [-3.97, 3.06, 9.14], [-3.23, 0.57, 9.04], [-0.8, 1.29, 10.44], [-1.75, 3.9, 10.28], [-3.31, 2.1, 11.62], [-4.03, 4.71, 11.6], [-4.88, 1.15, 12.19], [-2.44, 3.75, 12.11], [-1.56, 0.19, 12.67], [-0.88, 2.78, 12.67], [-3.13, 3.6, 13.94], [-4.2, 1.01, 13.94], [-0.88, 4.43, 15.22], [-1.56, 1.84, 15.22], [-2.44, 3.46, 15.71], [-4.88, 0.87, 15.71], [-4.01, 2.49, 16.21], [-3.32, 5.08, 16.21], [-0.69, 0.72, 17.49], [-1.76, 3.31, 17.49], [-3.32, 1.55, 18.76], [-4.01, 4.14, 18.76], [-4.88, 0.58, 19.26], [-2.44, 3.17, 19.26], [-1.56, 4.79, 19.76], [-0.88, 2.2, 19.76], [-3.13, 3.02, 21.04], [-4.2, 0.43, 21.04], [-0.88, 3.85, 22.31], [-1.56, 1.26, 22.31], [-2.44, 2.88, 22.83], [-4.87, 0.29, 22.82], [-4.01, 1.91, 23.36], [-3.33, 4.49, 23.36], [-0.7, 0.15, 24.55], [-1.74, 2.73, 24.61], [-2.97, 0.76, 26.13], [-3.95, 3.33, 26.27], [-4.59, 5.14, 26.38], [-1.99, 2.87, 26.56], [-0.7, 4.86, 28.89], [-13.9, 2.24, 28.89], [-3.67, 4.86, 28.84], [-12.84, 4.13, 6.73], [-10.51, 5.04, 8.01], [-11.18, 2.42, 7.91], [-12.2, 4.05, 8.41], [-0.01, 1.45, 8.76], [-13.74, 3.06, 9.14], [-13.0, 0.57, 9.04], [-10.56, 1.29, 10.44], [-11.51, 3.9, 10.28], [-13.08, 2.1, 11.62], [-13.79, 4.71, 11.6], [-14.64, 1.15, 12.19], [-12.21, 3.75, 12.11], [-11.33, 0.19, 12.67], [-10.64, 2.78, 12.67], [-12.89, 3.6, 13.94], [-13.96, 1.01, 13.94], [-10.64, 4.43, 15.22], [-11.33, 1.84, 15.22], [-12.21, 3.46, 15.71], [0.0, 0.87, 15.71], [-13.77, 2.49, 16.21], [-13.09, 5.08, 16.21], [-10.45, 0.72, 17.49], [-11.52, 3.31, 17.49], [-13.09, 1.55, 18.76], [-13.77, 4.14, 18.76], [0.0, 0.58, 19.26], [-12.21, 3.17, 19.26], [-11.33, 4.79, 19.76], [-10.64, 2.2, 19.76], [-12.89, 3.02, 21.04], [-13.96, 0.43, 21.04], [-10.64, 3.85, 22.31], [-11.33, 1.26, 22.31], [-12.22, 2.88, 22.8], [-14.65, 0.29, 22.79], [-13.75, 1.88, 23.37], [-13.1, 4.48, 23.37], [-10.47, 0.14, 24.6], [-11.54, 2.76, 24.59], [-13.01, 0.92, 26.21], [-13.89, 3.54, 26.26], [-0.23, 0.2, 26.37], [-12.18, 2.7, 26.38], [-9.54, 4.87, 28.83], [-10.99, 2.25, 28.9], [-12.44, 4.83, 28.9], [-9.51, 4.84, 41.31], [-10.98, 3.97, 39.08], [-9.52, 3.1, 37.9], [-9.52, 4.83, 36.73], [-10.98, 3.96, 34.52], [-9.51, 4.84, 32.29], [-9.51, 3.11, 31.12], [-10.99, 3.97, 29.93], [-12.44, 4.84, 41.31], [-13.91, 3.97, 39.08], [-12.45, 3.1, 37.9], [-12.45, 4.83, 36.73], [-13.91, 3.96, 34.52], [-12.45, 4.84, 32.3], [-12.45, 3.1, 31.14], [-13.9, 3.95, 29.92], [-10.98, 2.25, 41.31], [-12.44, 1.38, 39.08], [-10.98, 0.51, 37.9], [-10.98, 2.23, 36.73], [-12.44, 1.37, 34.52], [-10.98, 2.25, 32.3], [-10.98, 0.52, 31.13], [-12.44, 1.37, 29.93], [-0.72, 4.84, 41.31], [-2.19, 3.97, 39.08], [-0.73, 3.1, 37.9], [-0.73, 4.83, 36.73], [-2.19, 3.96, 34.52], [-0.74, 4.83, 32.29], [-0.73, 3.11, 31.11], [-2.19, 4.04, 29.91], [-13.91, 2.25, 41.31], [-0.73, 1.38, 39.08], [-13.91, 0.51, 37.9], [-13.91, 2.23, 36.73], [-0.73, 1.37, 34.52], [-13.92, 2.25, 32.3], [-13.92, 0.52, 31.14], [-0.67, 1.37, 29.94], [-3.65, 4.84, 41.31], [-5.12, 3.97, 39.08], [-3.66, 3.1, 37.9], [-3.66, 4.83, 36.73], [-5.12, 3.96, 34.52], [-3.66, 4.83, 32.28], [-3.66, 3.11, 31.1], [-5.13, 3.95, 29.89], [-2.19, 2.25, 41.31], [-3.66, 1.38, 39.08], [-2.19, 0.51, 37.9], [-2.19, 2.23, 36.73], [-3.66, 1.37, 34.52], [-2.2, 2.24, 32.27], [-2.19, 0.51, 31.12], [-3.71, 1.37, 29.91], [-6.58, 4.84, 41.31], [-8.05, 3.97, 39.08], [-6.59, 3.1, 37.9], [-6.59, 4.83, 36.73], [-8.05, 3.96, 34.52], [-6.58, 4.84, 32.28], [-6.59, 3.11, 31.11], [-8.04, 3.99, 29.9], [-5.12, 2.25, 41.31], [-6.59, 1.38, 39.08], [-5.12, 0.51, 37.9], [-5.12, 2.23, 36.73], [-6.59, 1.37, 34.52], [-5.12, 2.25, 32.28], [-5.11, 0.52, 31.12], [-6.59, 1.37, 29.9], [-8.05, 2.25, 41.31], [-9.52, 1.38, 39.08], [-8.05, 0.51, 37.9], [-8.05, 2.23, 36.73], [-9.52, 1.37, 34.52], [-8.05, 2.25, 32.28], [-8.05, 0.52, 31.11], [-9.52, 1.4, 29.93]], "largest_force_eV_per_A": 0.124}, "notes_on_the_results": {"warnings": ["Alone, the slab of TeO₃ has states deep in its gap, as a face that isn't fully reconstructed does. Its bare levels, the dipole and the work may therefore be far from a real surface's, and so may the line-up where the crystals hardly bond.", "The Fermi level has reached r²SCAN's own conduction band, whose carriers hold it back, so the barriers are less sure. The edges are read just behind the relaxed atoms.", "A negative barrier's size isn't reliable, since the edges were corrected after the charge had settled, and the k-mesh misses the band's extremum. It means that there is little or no barrier, and that the other is about the gap.", "The joined cell has rearranged, moving an atom of O in TeO₃ by 2.7 Å, and another search could end elsewhere.", "The crystals have begun to react or mix, and the values include that. These atoms have lost at least half of their shortest bonds to their own crystal, and are bonded to the other: 8 O of TeO₃ (from Te to Ti)."]}, "run_times": ["structure search with the learned potential PET-MAD and D3 (224 atoms): 579 s on 16 vCPUs (AMD EPYC).", "r²SCAN+rVV10 potentials and edges of a bulk crystal in our DFT code (8 atoms): 7 s on 16 vCPUs (Intel Xeon).", "HSE06 band edges of a bulk crystal in our DFT code (8 atoms): 11 s on 16 vCPUs (AMD EPYC).", "r²SCAN+rVV10 relaxation of a slab in our DFT code, 4 runs (80 to 224 atoms): 135 to 3,832 s each on 16 vCPUs (AMD EPYC, Intel Xeon).", "r²SCAN+rVV10 single point of a slab in our DFT code, 3 runs (80 to 224 atoms): 95 to 852 s each on 16 vCPUs (Intel Xeon)."]}